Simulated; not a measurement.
{"formula": "YPtAl11", "space_group": "C2/m", "property": "plasma frequency and Fermi velocity", "method": {"name": "r²SCAN", "program": "The DFT code and BoltzTraP2 26.3.1", "known_error": "In our tests on 28 metals, its plasma frequencies missed the measured ones by 13% in the median and were mostly too high, most of all in the magnets Fe and FeSn, at 1.7 and 2.6 times the measured."}, "notes": ["BoltzTraP2 interpolated the bands from 17024 irreducible k-points. The sums over the Fermi surface are at 300 K, without spin–orbit coupling. The plasma frequency is Drude's, unscreened. All electrons are taken to have one mean free path λ, which isn't calculated. Correlations that make electrons heavier are left out."], "values": {"plasma_frequency_eV": 5.88, "rms_fermi_velocity_1e5_m_per_s": 7.21, "resistivity_times_mean_free_path_1e-16_ohm_m2": 11.0, "lowest_plasma_frequency_eV": 4.83, "highest_plasma_frequency_eV": 6.82, "resistivity_times_mean_free_path_along_best_axis_1e-16_ohm_m2": 8.51, "resistivity_times_mean_free_path_along_worst_axis_1e-16_ohm_m2": 15.3}, "structure": {"cell": {"a": 5.174, "b": 12.655, "c": 7.127, "beta": 109.95}, "sites": [["Y", "2a", 0, 0, 0], ["Pt", "2d", 0, 0.5, 0.5], ["Al", "2c", 0, 0, 0.5], ["Al", "4e", 0.25, 0.25, 0], ["Al", "8j", 0.108, 0.3915, 0.2221], ["Al", "8j", 0.172, 0.1764, 0.3552]], "relaxed_in": "r²SCAN", "starting_structure": "a guess, made by putting other elements into a known structure and scaling its cell"}, "ground_state": {"method": "r²SCAN", "program": "dft", "energy_above_hull_meV_per_atom": 109, "magnetic_order": "none"}, "notes_on_the_results": {"notes": ["The plasma frequency is 6.82 eV at 12° from the normal to the ab plane, 5.82 at 12° from a and 4.83 along b, with a root mean square of 5.88. On their own k-mesh, these sums have 0.43 states per eV and atom at the Fermi level.", "The resistivity times λ is 8.51 × 10⁻¹⁶ Ω m² at 10° from the normal to the ab plane, 11.0 at 10° from a and 15.3 along b, with a harmonic mean of 11.0."]}, "run_times": {"this_property": ["r²SCAN single point with band energies, 25 runs (13 atoms, 240 k-points): from 7 s (bands at 320 k-points) to 31 s (bands at 1,547 k-points) on 16 vCPUs (AMD EPYC), summing to 8.2 min.", "BoltzTraP2, band interpolation and Boltzmann transport, 4 runs (13 atoms): from 6 s (8 bands, 114 irreducible k-points) to 29 s (9 bands, 2,051 irreducible k-points) on 4 vCPUs (AMD EPYC), summing to 54 s.", "BoltzTraP2, band interpolation and Boltzmann transport, 2 runs (13 atoms, 9 bands): 76 s (5,863 irreducible k-points) and 28 min (17,024 irreducible k-points) on 32 vCPUs (AMD EPYC).", "Together these used 18 vCPU-hours."]}}